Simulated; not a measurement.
{"material": "Fm-3m Ni(110) on P6/mmm Li₃N(10-10)", "family": "metals on semiconductors and insulators", "design": {"substrate": "Li3N", "film": "Ni", "fit": 1}, "method": "One abrupt interface between two stoichiometric slabs in vacuum, at 0 K, with the film strained to the substrate. Indices are on the axes of each space group's standard setting. Each crystal was relaxed beforehand in r²SCAN+rVV10 in VASP. The learned potential PET-MAD ranked its faces and endings, and with D3 chose the arrangement, and but for magnetic metals and some other magnets set the film's thinning and inner displacements and each slab's far face, which DFT holds as they are. r²SCAN+rVV10 in our DFT code (PAW, 480 eV, dipole correction) relaxed up to 6 Å on each side of the interface, and the same atoms of each slab alone, for up to three pairs of endings. The values are those of the pair with the highest work of separation less the cost of its two cuts, which is the potential's less what the bare slabs gain in DFT. Band edges are those of the unstrained bulk crystals in HSE06, plus any spin–orbit shift from r²SCAN in VASP, lined up by the atoms' potentials in each slab's middle, and followed to the interface along any field there.", "check_against_measurements": {"summary": "The barriers were compared with published measurements on 249 pairs, whatever face was measured and with a pair's two barriers related by its measured gap, and were 0.45 eV off for electrons and 0.53 for holes (root mean square), with the largest misses on wide gaps. Their differences between two substrates under one metal beat predicting none, though for electrons only narrowly without the gaps of over 5 eV, but those between two metals on one substrate didn't: they were 0.44 eV off against 0.38, though 70% of those measured at 0.2 eV or more had the right sign. The works were compared with those of 62 pairs, mostly from liquid drops on ceramics or glass and then raised by 28% (the median by which the solid metals' calculated surface energies exceed their liquids' measured surface tensions), and were 0.76 J/m² too high on average, most of all on nitrides, SiC and diamond, and their differences were worse than predicting none (1.04 against 0.54 J/m²). The dipole is unchecked. Where two metals' barriers were calculated to differ by 0.65 eV or more, the measured difference was typically a third of that, so a ranking of metals is the calculation's, and may not hold in real contacts. The 25 electron barriers that were calculated at 0.6 eV or less, with 1.5 eV or more for holes, were 0.5 eV too low on average. About a fifth of the library was added after this comparison: most of its magnets, ordered alloys and semimetals, every crystal of over 24 atoms, and those with Pr, Nd or a noble gas. Eleven electron barriers with those metals, seven of them Cr's, were then 0.77 eV off, or 0.43 without Cr on BN, which was 2.2 eV too low. Three more were stopped unfinished.", "properties": {"electron barrier": {"bar": "missed, with an error in a change of substrate of 0.63 eV, against a bar of 0.40 and 1.31 for predicting no change", "least_change_taken_as_resolved": "0.65 eV"}, "hole barrier": {"bar": "missed, with an error in a change of substrate of 0.80 eV, against a bar of 0.40 and 1.71 for predicting no change", "least_change_taken_as_resolved": "0.8 eV"}}, "failed": {"a barrier's change between two metals on one substrate": "an error of 0.44 eV, against a bar of 0.40 and 0.38 for predicting no change", "work of separation": "an error in a change of 1.04 J/m², against a bar of 0.45 and 0.54 for predicting no change"}}, "known_limit": "Against measurements of liquid metals on crystals with a gap, this method's works of separation did worse than predicting no change. They are those of ideal, clean faces, and can be many times the measured ones, above all on diamond, SiC and nitrides.", "warnings": ["Nothing tests how far the two crystals would react in time, or whether this interface could be grown. Other faces, endings or oxygen contents can give very different values."], "substrate": {"formula": "Li3N", "space_group": "P6/mmm", "lattice_lengths_A": [3.611, 3.611, 3.853], "face": "(10-10)", "cells_in_the_ending": 1, "outer_planes_before_relaxing": "Li, LiN at 1.0 Å, Li at 2.1 Å", "on_the_relaxed_bare_face": "each element's outermost atom lies at a depth of 0.0 Å for Li and 1.0 Å for N", "hse06_gap_eV": 2.01, "r2scan_rvv10_gap_without_spin_orbit_coupling_eV": 1.44, "spin_orbit_coupling_included": false, "bare_ionisation_energy_eV": 3.34, "bare_electron_affinity_eV": 1.33}, "film": {"formula": "Ni", "space_group": "Fm-3m", "lattice_lengths_A": [3.469, 3.469, 3.469], "face": "(110)", "cells_in_the_ending": 1, "outer_planes_before_relaxing": "Ni, Ni at 1.2 Å, Ni at 2.5 Å", "note": "The lattice lengths are the unstrained crystal's, and the bare levels the strained film's.", "bare_work_function_eV": 4.35}, "fit": "3 cells of Ni(110) on 2 of Li₃N(10-10), with [001] along [1-210], in 27.8 Å² and 94 atoms; the film is strained by +4.7% and +4.1% in the plane and −4.8% along its normal", "values": {"electron_barrier_eV": 0.22, "hole_barrier_eV": 1.79, "work_of_separation_J_per_m2": 2.01, "shortest_distance_across_A": 2.11, "interface_dipole_eV": 2.79}, "standard_errors": {}, "definitions": {"electron_barrier_eV": "The substrate's conduction edge less the Fermi level.", "hole_barrier_eV": "The Fermi level less the substrate's valence edge.", "work_of_separation_J_per_m2": "The energy to part the interface into two relaxed slabs, with the film still strained.", "shortest_distance_across_A": "The shortest distance between an atom of the substrate and one of the film.", "interface_dipole_eV": "How far joining raises the film's levels against the substrate's, from where a common vacuum level puts them."}, "search": ["the learned potential PET-MAD, with D3's dispersion, relaxed 32 placings, and has a work of separation of 2.54 J/m² for this one", "Li₃N ends, before relaxing and in one cell of its face, in Li, LiN at 1.0 Å, Li at 2.1 Å", "in the search, ferromagnetic Ni kept its bulk's structure throughout"], "other_endings": [], "bonding": "shortest distance across 2.11 Å (Ni–N, the film's atom first); contacts within 1.17 times their covalent radii and 0.7 Å of both atoms' shortest: Ni–N 7.2 per nm² at 2.11 Å, Ni–Li 46.7 per nm² at 2.34–2.69 Å", "structure": {"cell_A": [[3.611, 0.0, 0.0], [0.0, 7.706, 0.0], [0.0, 0.0, 50.4]], "symbols": "Li Li N Li Li Li N Li Li Li N Li Li Li N Li Li Li N Li Li Li N Li Li Li N Li Li Li N Li Li Li N Li Li Li N Li Li Li N Li Li Li N Li Li Li N Li Li Li N Li Li Li N Li Li Li N Li Ni Ni Ni Ni Ni Ni Ni Ni Ni Ni Ni Ni Ni Ni Ni Ni Ni Ni Ni Ni Ni Ni Ni Ni Ni Ni Ni Ni Ni Ni", "substrate_atoms": 64, "positions_from_the_learned_potential_A": [[0.0, 1.92, 7.54], [1.81, 7.71, 8.54], [1.8, 1.92, 8.59], [3.61, 1.92, 9.63], [1.8, 1.93, 10.65], [0.0, 0.0, 11.69], [3.61, 1.93, 11.69], [1.81, 1.93, 12.71], [0.0, 1.93, 13.76], [1.81, 0.0, 14.8], [1.81, 1.93, 14.8], [3.61, 1.93, 15.84], [1.81, 1.93, 16.88], [0.0, 0.0, 17.93], [0.0, 1.93, 17.93], [1.81, 1.93, 18.97], [0.0, 1.93, 20.01], [1.81, 0.0, 21.05], [1.81, 1.93, 21.05], [3.61, 1.93, 22.09], [1.81, 1.93, 23.14], [0.0, 0.0, 24.18], [0.0, 1.93, 24.18], [1.81, 1.93, 25.22], [0.0, 1.93, 26.26], [1.8, 0.0, 27.18], [1.8, 1.91, 27.33], [3.6, 1.9, 28.31], [1.8, 1.66, 29.33], [3.6, 0.0, 30.41], [3.6, 1.93, 30.42], [1.8, 2.36, 31.25], [0.0, 5.78, 7.54], [1.81, 3.85, 8.54], [1.8, 5.78, 8.59], [3.61, 5.78, 9.63], [1.8, 5.78, 10.65], [0.0, 3.85, 11.69], [3.61, 5.78, 11.69], [1.81, 5.78, 12.71], [0.0, 5.78, 13.76], [1.81, 3.85, 14.8], [1.81, 5.78, 14.8], [3.61, 5.78, 15.84], [1.81, 5.78, 16.88], [0.0, 3.85, 17.93], [0.0, 5.78, 17.93], [1.81, 5.78, 18.97], [0.0, 5.78, 20.01], [1.81, 3.85, 21.05], [1.81, 5.78, 21.05], [3.61, 5.78, 22.09], [1.81, 5.78, 23.14], [0.0, 3.85, 24.18], [0.0, 5.78, 24.18], [1.81, 5.78, 25.22], [0.0, 5.78, 26.26], [1.8, 3.85, 27.31], [1.8, 5.8, 27.33], [3.6, 5.79, 28.31], [1.8, 6.06, 29.33], [3.6, 3.86, 29.99], [3.6, 5.78, 30.41], [1.8, 5.35, 31.25], [1.8, 2.57, 42.86], [3.6, 1.28, 41.7], [1.8, 2.57, 40.53], [3.6, 1.28, 39.36], [1.8, 2.57, 38.2], [3.6, 1.28, 37.03], [1.8, 2.57, 35.86], [3.6, 1.28, 34.69], [1.8, 2.57, 33.53], [3.6, 1.28, 32.36], [1.8, 5.14, 42.86], [3.6, 3.85, 41.7], [1.8, 5.14, 40.53], [3.6, 3.85, 39.36], [1.8, 5.14, 38.2], [3.6, 3.85, 37.03], [1.8, 5.14, 35.86], [3.6, 3.85, 34.69], [1.8, 5.14, 33.53], [3.6, 3.85, 32.36], [1.8, 0.0, 42.86], [3.6, 6.42, 41.7], [1.8, 0.0, 40.53], [3.6, 6.42, 39.36], [1.8, 0.0, 38.2], [3.6, 6.42, 37.03], [1.8, 0.0, 35.86], [3.6, 6.42, 34.69], [1.8, 0.0, 33.53], [3.6, 6.42, 32.36]], "relaxed_positions_A": [[0.0, 1.92, 7.54], [1.81, 7.71, 8.54], [1.8, 1.92, 8.59], [3.61, 1.92, 9.63], [1.8, 1.93, 10.65], [0.0, 0.0, 11.69], [3.61, 1.93, 11.69], [1.81, 1.93, 12.71], [0.0, 1.93, 13.76], [1.81, 0.0, 14.8], [1.81, 1.93, 14.8], [3.61, 1.93, 15.84], [1.81, 1.93, 16.88], [0.0, 0.0, 17.93], [0.0, 1.93, 17.93], [1.81, 1.93, 18.97], [0.0, 1.93, 20.01], [1.81, 0.0, 21.05], [1.81, 1.93, 21.05], [3.61, 1.93, 22.09], [1.81, 1.93, 23.14], [0.0, 0.0, 24.18], [0.0, 1.93, 24.18], [1.81, 1.93, 25.22], [0.0, 1.93, 26.26], [1.8, -0.0, 27.2], [1.8, 1.92, 27.27], [3.61, 1.93, 28.31], [1.8, 1.65, 29.31], [3.61, 0.0, 30.45], [3.61, 1.92, 30.31], [1.8, 2.36, 31.23], [0.0, 5.78, 7.54], [1.81, 3.85, 8.54], [1.8, 5.78, 8.59], [3.61, 5.78, 9.63], [1.8, 5.78, 10.65], [0.0, 3.85, 11.69], [3.61, 5.78, 11.69], [1.81, 5.78, 12.71], [0.0, 5.78, 13.76], [1.81, 3.85, 14.8], [1.81, 5.78, 14.8], [3.61, 5.78, 15.84], [1.81, 5.78, 16.88], [0.0, 3.85, 17.93], [0.0, 5.78, 17.93], [1.81, 5.78, 18.97], [0.0, 5.78, 20.01], [1.81, 3.85, 21.05], [1.81, 5.78, 21.05], [3.61, 5.78, 22.09], [1.81, 5.78, 23.14], [0.0, 3.85, 24.18], [0.0, 5.78, 24.18], [1.81, 5.78, 25.22], [0.0, 5.78, 26.26], [1.8, 3.85, 27.32], [1.8, 5.79, 27.27], [3.61, 5.77, 28.31], [1.8, 6.06, 29.31], [3.61, 3.85, 30.09], [3.61, 5.79, 30.31], [1.8, 5.34, 31.23], [1.8, 2.57, 43.03], [3.61, 1.28, 41.86], [1.8, 2.57, 40.69], [3.61, 1.28, 39.53], [1.8, 2.57, 38.36], [3.61, 1.27, 37.14], [1.8, 2.55, 35.98], [3.61, 1.26, 34.72], [1.8, 2.57, 33.61], [3.61, 1.38, 32.35], [1.8, 5.13, 43.03], [3.61, 3.85, 41.86], [1.8, 5.13, 40.69], [3.61, 3.85, 39.53], [1.8, 5.13, 38.36], [3.61, 3.85, 37.17], [1.8, 5.15, 35.98], [3.61, 3.85, 34.82], [1.8, 5.13, 33.61], [3.61, 3.85, 32.55], [1.8, -0.0, 43.03], [3.61, 6.42, 41.86], [1.8, -0.0, 40.69], [3.61, 6.42, 39.53], [1.8, -0.0, 38.36], [3.61, 6.43, 37.14], [1.8, -0.0, 35.9], [3.61, 6.44, 34.72], [1.8, -0.0, 33.44], [3.61, 6.32, 32.35]], "largest_force_eV_per_A": 0.031}, "run_times": ["structure search with the learned potential PET-MAD and D3 (94 atoms): 160 s on 16 vCPUs (AMD EPYC).", "r²SCAN+rVV10 potentials and edges of a bulk crystal in our DFT code (4 atoms): 4 s on 16 vCPUs (AMD EPYC).", "HSE06 band edges of a bulk crystal in our DFT code (4 atoms): 6 s on 16 vCPUs (AMD EPYC).", "r²SCAN+rVV10 relaxation of a slab in our DFT code, 3 runs (30 to 94 atoms): 63 to 1,463 s each on 16 vCPUs (Intel Xeon).", "r²SCAN+rVV10 single point of a slab in our DFT code, 3 runs (30 to 94 atoms): 34 to 485 s each on 16 vCPUs (Intel Xeon)."]}